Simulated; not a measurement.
{"formula": "LiLa3SnS7", "space_group": "P6_3", "property": "Bader charges", "method": {"name": "r²SCAN, with Bader's analysis of the density", "program": "our DFT code", "known_error": "In our tests on over 100 crystals, our DFT code's and VASP's mean charges of an element differed by 0.01 e in the median, and by about 0.3 e at most, in perchlorates, where our DFT code's match a calculation with all the electrons."}, "notes": ["Sites are numbered by element in the order of the structure's list, and are given only where an element's atoms differ by 0.05 e or more.", "A Bader charge is not an oxidation state: in a salt it's usually smaller, and in an alloy it also counts how the atoms share the space.", "Our own script averages the atoms' charges, and gives any maximum of the density on a bond between two like atoms of a non-metal or metalloid to those atoms.", "The values leave out spin–orbit coupling.", "The remaining notes are on the crystal's structure and ground state.", "The gap in r²SCAN is typically 20 to 30% too narrow, by our tests."], "values": {"mean_charges_e": {"Li": 0.89, "La": 1.96, "Sn": 1.6, "S": -1.2}, "charges_of_unlike_sites_e": {"S1": -1.09, "S2": -1.07, "S3": -1.36}, "mean_basin_volumes_Å3": {"Li": 3.6, "La": 20.9, "Sn": 16.8, "S": 28.4}}, "structure": {"cell": {"a": 10.346, "c": 6.087}, "sites": [["Li", "2a", 0, 0, 0], ["La", "6c", 0.1359, 0.3578, 0.2331], ["Sn", "2b", "1/3", "2/3", 0.6584], ["S", "2b", "1/3", "2/3", 0.0452], ["S", "6c", 0.0917, 0.575, 0.494], ["S", "6c", 0.0947, 0.2434, 0.7727]], "relaxed_in": "r²SCAN", "starting_structure": "a guess, made by putting other elements into another crystal's structure, and relaxing or resizing it with learned potentials"}, "ground_state": {"method": "r²SCAN", "program": "our DFT code", "energy_above_hull_meV_per_atom": 0, "magnetic_order": "none"}, "run_times": {"this_property": ["Our DFT code, r²SCAN single point with Bader charges (24 atoms, 96 k-points): 27 s on 16 vCPUs (Intel Xeon)."]}}